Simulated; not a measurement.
{"series": "Selective deposition: each precursor on a layer of butanal on bare Mo(110)", "what_changes": "the precursor", "about": "These values are gathered from the members' own records, and the series may have further members that aren't given here. A pair of members is compared in the methods that have both. The methods disagree on it if two put it in opposite orders, each by more than any stated margin, and it's otherwise too close to tell if one is within that margin. Signs are counted likewise. A percentage is null where the mean size is within the margin. Agreement between methods doesn't show that they're right.", "quantities": [{"quantity": "the whole precursor's adsorption energy on the full layer, in eV", "methods_and_checks": ["Plane-wave PAW DFT on slabs in the DFT code. Learned potentials proposed the structures, r²SCAN+rVV10 converged them, and any other method is a single point on those. Energies have no zero-point terms. Each member has the fastest of its searched reactions, by transition-state theory at 250 °C and 10 Pa, so the sort can change along the series. A product can fall back until its by-product leaves, or until a further step uses it up, which is assumed to take a second. An H atom that splits off an arriving molecule on a metal is assumed not to return. The layer is one packing in a small periodic cell, on an ideal slab, and a missing molecule repeats in every cell. A real layer has a range of gaps, and boundaries and dirt, and can spread aside to make room. A co-reactant can also change it, as by hydrolysing a silane's remaining ligands. So these numbers don't say whether a real film grows. No barrier in a layer has been checked against a measurement. Forty cases on layers were searched again, from another seed and with twice the effort. In r²SCAN+rVV10, 76 bound states moved by 0.06 eV on average (5% of the binding), and three were lower by 0.2 to 0.9 eV. 126 reactions' tops moved by 0.15 eV (13% of their mean distance from the gas's level): 12 were lower by 0.2 to 1.3 eV, and 14 higher by 0.2 to 1.0. So the fastest rate at 250 °C moved over a hundredfold on 17 of 75 faces. Both searches share their potentials and their rules for sites, and can miss the same path. These are calculated steps on ideal slabs, and no forecast of whether or where a film grows, even where the methods agree. A rule that we built on such steps called 22 of 50 published cases of selective deposition rightly (44%), where always saying “no selectivity” gets 25."], "members": [{"member": "Hf(NMe₂)₄ [tetrakis(dimethylamido)hafnium]", "r²SCAN+rVV10": -0.61, "rev-vdW-DF2": -0.52, "optB88-vdW": -0.77}, {"member": "Mo(NtBu)₂(NMe₂)₂ [bis(tert-butylimido)bis(dimethylamido)molybdenum]", "r²SCAN+rVV10": -0.7, "rev-vdW-DF2": -0.61, "optB88-vdW": -0.94}, {"member": "Mo(PhEt)₂ [bis(ethylbenzene)molybdenum]", "r²SCAN+rVV10": -0.67, "rev-vdW-DF2": -0.57, "optB88-vdW": -0.87}, {"member": "MoCl₅ [molybdenum pentachloride]", "note": "It binds more strongly beyond a barrier to its entry. It's held by a transfer of charge, with no bond, and so this depends on its coverage.", "r²SCAN+rVV10": -1.69, "rev-vdW-DF2": -1.33, "optB88-vdW": -1.57}, {"member": "MoOCl₄ [tetrachlorooxomolybdenum]", "note": "It's held by a transfer of charge, with no bond, and so this depends on its coverage.", "r²SCAN+rVV10": -2.09, "rev-vdW-DF2": -1.66, "optB88-vdW": -1.91}, {"member": "Ru(EtCp)₂ [bis(ethylcyclopentadienyl)ruthenium]", "r²SCAN+rVV10": -0.61, "rev-vdW-DF2": -0.54, "optB88-vdW": -0.78}, {"member": "Ru(tmm)(CO)₃ [tricarbonyl(trimethylenemethane)ruthenium]", "r²SCAN+rVV10": -0.49, "rev-vdW-DF2": -0.38, "optB88-vdW": -0.58}]}, {"quantity": "the energy of the fastest reaction's top on the full layer, from the reactants, in eV"}, {"quantity": "the whole precursor's adsorption energy on the layer with one molecule missing, in eV", "methods_and_checks": ["Plane-wave PAW DFT on slabs in the DFT code. Learned potentials proposed the structures, r²SCAN+rVV10 converged them, and any other method is a single point on those. Energies have no zero-point terms. Each member has the fastest of its searched reactions, by transition-state theory at 250 °C and 10 Pa, so the sort can change along the series. A product can fall back until its by-product leaves, or until a further step uses it up, which is assumed to take a second. An H atom that splits off an arriving molecule on a metal is assumed not to return. The layer is one packing in a small periodic cell, on an ideal slab, and a missing molecule repeats in every cell. A real layer has a range of gaps, and boundaries and dirt, and can spread aside to make room. A co-reactant can also change it, as by hydrolysing a silane's remaining ligands. So these numbers don't say whether a real film grows. No barrier in a layer has been checked against a measurement. Forty cases on layers were searched again, from another seed and with twice the effort. In r²SCAN+rVV10, 76 bound states moved by 0.06 eV on average (5% of the binding), and three were lower by 0.2 to 0.9 eV. 126 reactions' tops moved by 0.15 eV (13% of their mean distance from the gas's level): 12 were lower by 0.2 to 1.3 eV, and 14 higher by 0.2 to 1.0. So the fastest rate at 250 °C moved over a hundredfold on 17 of 75 faces. Both searches share their potentials and their rules for sites, and can miss the same path. These are calculated steps on ideal slabs, and no forecast of whether or where a film grows, even where the methods agree. A rule that we built on such steps called 22 of 50 published cases of selective deposition rightly (44%), where always saying “no selectivity” gets 25."], "members": [{"member": "Hf(NMe₂)₄ [tetrakis(dimethylamido)hafnium]", "r²SCAN+rVV10": -0.77, "rev-vdW-DF2": -0.63, "optB88-vdW": -0.94}, {"member": "Mo(NtBu)₂(NMe₂)₂ [bis(tert-butylimido)bis(dimethylamido)molybdenum]", "r²SCAN+rVV10": -0.74, "rev-vdW-DF2": -0.63, "optB88-vdW": -1.02}, {"member": "Mo(PhEt)₂ [bis(ethylbenzene)molybdenum]", "r²SCAN+rVV10": -0.68, "rev-vdW-DF2": -0.55, "optB88-vdW": -0.88}, {"member": "MoCl₅ [molybdenum pentachloride]", "note": "It's held by a transfer of charge, with no bond, and so this depends on its coverage.", "r²SCAN+rVV10": -1.83, "rev-vdW-DF2": -1.4, "optB88-vdW": -1.67}, {"member": "MoOCl₄ [tetrachlorooxomolybdenum]", "note": "It's held by a transfer of charge, with no bond, and so this depends on its coverage. ", "r²SCAN+rVV10": -1.94, "rev-vdW-DF2": -1.57, "optB88-vdW": -1.81}, {"member": "Ru(EtCp)₂ [bis(ethylcyclopentadienyl)ruthenium]", "r²SCAN+rVV10": -0.7, "rev-vdW-DF2": -0.61, "optB88-vdW": -0.91}, {"member": "Ru(tmm)(CO)₃ [tricarbonyl(trimethylenemethane)ruthenium]", "r²SCAN+rVV10": -0.38, "rev-vdW-DF2": -0.29, "optB88-vdW": -0.48}]}, {"quantity": "the energy of the fastest reaction's top on the layer with one molecule missing, from the reactants, in eV"}]}